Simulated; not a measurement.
{"property": "local vibrational modes of a defect", "host": "4H-SiC", "formula": "SiC", "defect": "P on a site of C paired with Ti on a site of Si", "symbol": "P_C–Ti_Si", "charge": "0", "space_group_of_the_host": "P6_3mc", "series": ["Local modes of P on a site of C paired with another defect, in 4H-SiC", "Local modes of P_C–Ti_Si in 4H-SiC, by charge", "Local modes of P_C–Ti_Si(0) across hosts"], "method": "Every value is calculated by DFT, and not measured, in the plane-wave PAW program VASP 6.6.1, and is in the meta-GGA r²SCAN unless it's under another method's name. The cell has 96 sites, on the lattice of r²SCAN in our DFT code, with one mean-value k-point, a cutoff of 500 eV and the PAW files C_GW_new, P_GW, Si and Ti_sv_GW. Each run began with a rough one in PBEsol. The form and spin that it starts from were the lowest at this charge in HSE06, in a search of many sites, shapes and spins in our DFT code, on an earlier build, in which this charge is stable for some Fermi levels. That leaves out states whose carrier spreads into the host's bands. Such a search misses a lower form in about 4% of cases. r²SCAN relaxed that start, and moved the light atom (P#1) by ±0.02 Å along three axes. The other force constants began as the perfect supercell's in r²SCAN, with guessed springs for new bonds. Those that a local mode needs were then calculated, by further moves along it, until at least 95% of it lay along calculated moves. That analysis is by our own code. To compare methods, the screened hybrid HSE06 and the GGAs PBEsol and RPBE were each set to relax the defect in that cell, and to move one light atom there along its stiffest axis. All keep that one lattice. Each method's own would change its values. There is no dispersion term, spin–orbit coupling, temperature or zero-point expansion of the lattice.", "lab_check": "For modes of heavier atoms, r²SCAN passed a check against 45 measured lines in semiconductors, with none in an oxide. It found no mode for one. Its harmonic values of the rest were 2.0% off on average and 9% at worst, and its changes between defects in one host were 8% off, with the right sign in 269 of the 270 that were over 3%. HSE06 was about 2% off, and PBEsol and RPBE 3 to 4% too low. Over both H and heavier atoms, 45 isotope shifts were 4.6% off. Most of the measured lines were read in abstracts, reviews and tables, and no mode in a gap of the host's bands was among them.", "known_error": "In 95 defects in oxides, nitrides and other crystals with wide gaps, a cell of about twice this size changed local modes by 0.5% on average and 2.6% at most, but for one that relaxed otherwise. A 2×2×2 k-mesh changed those of about 120 defects by 0.2% on average and 3% at most. Harder PAW files at 950 eV changed 115 defects' modes by 0.5% on average and 7% at most. Moving every atom changed three defects' by at most 0.2%. A mode near a band's edge can count as local in one cell and not in another, and one can be missed if it's weakly localised, above all in a gap, or if it lies mostly on a displaced neighbour. Under 1,000 cm⁻¹ HSE06's values, which come from its forces, are now and then rough. ", "definitions": "A local mode here lies outside the perfect crystal's phonon bands (over 1% above their top, or in a gap and 2.5% clear of them), and has at least 30% of its kinetic energy on the light atoms and their neighbours. The defect's other atoms may have modes of their own, which are given apart, and only where they were calculated and lie over 2% above the bands. The point group is that of the atoms within about 3 Å of the defect, to 0.05 Å. Modes that it makes degenerate are given as one, at their mean, since the cell's shape and its k-points can split them, and can lower the point group too. Wavenumbers are harmonic unless they're called anharmonic, and are for each element's commonest isotope. Whether a mode shows in infrared absorption or Raman scattering isn't calculated. A light atom's force constants and own wavenumbers are with every other atom held, along its three principal axes, and aren't lines of a spectrum. Its quartiles are those of the wavenumbers among which its kinetic energy along that axis is shared once all atoms move. Inside the host's bands these are rough, since they rest mostly on the perfect crystal's force constants, and are no sharp lines. A small v is a vacancy.", "structure_in_r²SCAN": {"shape": "One P lies on a 4-fold site of C, with 3 Si at 2.14 to 2.15 Å and 1 Ti at 2.35 Å. One Ti lies 0.66 Å from a 4-fold site of Si, with 4 C at 1.97 to 2.39 Å, 1 P at 2.35 Å and 1 Si at 2.63 Å. Those two atoms are 2.35 Å apart.", "point_group": "Cs, but within 0.15 Å of C3v", "atoms_Å": {"P#1": "0.000 0.000 0.000", "Si#2": "1.701 -0.971 0.875", "Si#3": "-1.707 -0.970 0.871", "Si#4": "-0.004 1.970 0.868", "Ti#5": "0.012 -0.044 -2.351"}, "largest_force_left_eV/Å": 0.004}, "electrons_in_r²SCAN": {"net_spin_μB": 1, "moments_in_the_atoms'_spheres_μB": {"Ti#5": 0.53}, "least_gap_within_one_spin_at_the_k_point_eV": 0.62, "energies_of_other_net_spins_above_it_unrelaxed_eV": {"3 μB": 2.54}}, "top_of_the_host's_phonon_bands_in_r²SCAN": "956 cm⁻¹, from the force constants of a perfect cell of 160 sites. Those lack the long-range field of the longest longitudinal optical waves, which may lie higher, or in a gap. Without that field a gap among the optical bands can also close, and a mode in it then isn't listed.", "local_modes": "In r²SCAN none was found about P#1, whose motion is shared among the host's own modes, or only weakly localised.", "light_atoms_in_r²SCAN": [{"atom": "P#1", "neighbours_Å": {"Si#2": 2.145, "Si#3": 2.148, "Si#4": 2.153, "Ti#5": 2.351}, "principal_axes": [{"axis": "0.95 -0.30 0.10", "force_constant_eV/Å²": 24.1, "own_wavenumber_cm⁻¹": 460, "quartiles_cm⁻¹": [260, 420, 620]}, {"axis": "0.31 0.95 -0.09", "force_constant_eV/Å²": 23.6, "own_wavenumber_cm⁻¹": 455, "quartiles_cm⁻¹": [260, 410, 600]}, {"axis": "-0.07 0.12 0.99", "force_constant_eV/Å²": 21.6, "own_wavenumber_cm⁻¹": 435, "quartiles_cm⁻¹": [280, 420, 530]}]}], "own_wavenumber_of_P#1_along_its_stiffest_axis": {"by_method_cm⁻¹": {"r²SCAN": 460, "HSE06": 460, "PBEsol": 437, "RPBE": 446}, "methods'_range_as_%_of_their_mean": 5.2}, "bonds_by_method_Å": {"mean from P#1 to Si#2, Si#3 and Si#4": {"r²SCAN": 2.148, "HSE06": 2.15, "PBEsol": 2.162, "RPBE": 2.157}}, "host_crystal": {"primitive_cell_Å": ["3.0779 0.0000 0.0000", "-1.5390 2.6655 0.0000", "0.0000 0.0000 10.0772"], "supercell_matrices": {"96 sites": [[4, 2, 0], [-2, 2, 0], [1, 2, 1]]}}, "run_times": ["r²SCAN relaxation, force constants and local modes, in VASP, in the small cell (96 atoms): 6,470 s on 16 vCPUs (Intel Xeon).", "HSE06 relaxation and displacements, in VASP, in the small cell (96 atoms): 3,453 s on 32 vCPUs (AMD EPYC).", "PBEsol relaxation and displacements, in VASP, in the small cell (96 atoms): 428 s on 16 vCPUs (AMD EPYC).", "RPBE relaxation and displacements, in VASP, in the small cell (96 atoms): 459 s on 16 vCPUs (Intel Xeon).", "r²SCAN single point at another spin, in VASP, in the small cell (96 atoms): 135 s on 16 vCPUs (Intel Xeon)."]}